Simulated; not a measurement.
{"formula": "Ca2Pd2Sn", "space_group": "Fdd2", "property": "plasma frequency and Fermi velocity", "method": {"name": "r²SCAN", "program": "The DFT code and BoltzTraP2 26.3.1", "known_error": "In our tests on 28 metals, its plasma frequencies missed the measured ones by 13% in the median and were mostly too high, most of all in the magnets Fe and FeSn, at 1.7 and 2.6 times the measured."}, "notes": ["BoltzTraP2 interpolated the bands from 433 irreducible k-points. The sums over the Fermi surface are at 300 K, without spin–orbit coupling. The plasma frequency is Drude's, unscreened. All electrons are taken to have one mean free path λ, which isn't calculated. Correlations that make electrons heavier are left out."], "values": {"plasma_frequency_eV": 1.64, "rms_fermi_velocity_1e5_m_per_s": 3.46, "resistivity_times_mean_free_path_1e-16_ohm_m2": 71.6, "lowest_plasma_frequency_eV": 0.91, "highest_plasma_frequency_eV": 2.19, "resistivity_times_mean_free_path_along_best_axis_1e-16_ohm_m2": 46.6, "resistivity_times_mean_free_path_along_worst_axis_1e-16_ohm_m2": 172}, "structure": {"cell": {"a": 10.145, "b": 16.155, "c": 5.66}, "sites": [["Ca", "16b", 0.0812, 0.2017, 0], ["Pd", "16b", 0.0825, 0.1248, 0.5104], ["Sn", "8a", 0, 0, 0.2397]], "relaxed_in": "r²SCAN", "starting_structure": "a guess, made by putting other elements into another crystal's structure, and relaxing or resizing it with learned potentials"}, "ground_state": {"method": "r²SCAN", "program": "dft", "energy_above_hull_meV_per_atom": 0, "magnetic_order": "none"}, "notes_on_the_results": {"notes": ["The plasma frequency is 2.19 eV along b, 1.58 along a and 0.91 along c, with a root mean square of 1.64. On their own k-mesh, these sums have 0.20 states per eV and atom at the Fermi level.", "The resistivity times λ is 46.6 × 10⁻¹⁶ Ω m² along b, 68.4 along a and 172 along c, with a harmonic mean of 71.6."]}, "run_times": {"this_property": ["r²SCAN single point with band energies, 5 runs (10 atoms, 192 k-points): from 16 s (bands at 70 k-points) to 39 s (bands at 320 k-points) on 16 vCPUs (AMD EPYC), summing to 2.4 min.", "BoltzTraP2, band interpolation and Boltzmann transport, 3 runs (10 atoms, 4 bands): from 3 s (70 irreducible k-points) to 4 s (433 irreducible k-points) on 4 vCPUs (AMD EPYC), summing to 10 s.", "Together these used 38 vCPU-minutes."]}}